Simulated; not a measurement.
{"material": "P4/mmm K₂PtCl₄(201) on F-43m BN(110)", "family": "junctions of semiconductors and insulators", "design": {"substrate": "BN F-43m", "film": "K2PtCl4", "fit": 1}, "method": "One abrupt interface between two stoichiometric slabs in vacuum, at 0 K, with the film strained to the substrate. Indices are on the axes of each space group's standard setting. Each crystal was relaxed beforehand in r²SCAN+rVV10 in VASP. The learned potential PET-MAD ranked its faces and endings, and with D3 chose the arrangement, and but for magnetic metals and some other magnets set the film's thinning and inner displacements and each slab's far face, which DFT holds as they are. r²SCAN+rVV10 in our DFT code (PAW, 480 eV, dipole correction) relaxed up to 6 Å on each side of the interface, and the same atoms of each slab alone, for up to three pairs of endings. The values are those of the pair with the highest work of separation less the cost of its two cuts, which is the potential's less what the bare slabs gain in DFT. Band edges are those of the unstrained bulk crystals in HSE06, plus any spin–orbit shift from r²SCAN in VASP, lined up by the atoms' potentials in each slab's middle, and followed to the interface along any field there.", "check_against_measurements": {"summary": "The valence offsets were compared with published measurements on 103 pairs, whatever face was measured, and the conduction offsets on 40, many of them derived from measured gaps. They were 0.91 and 0.93 eV off (root mean square). Half of the valence offsets were within 0.38 eV, but 19 missed by over 1 eV, and the worst by 3.9 eV. Sorted afterwards, those with a face that is said to be made neutral by a partly filled plane, or with a warning of a field, did no better than predicting no change, and those with a gap of over 6 eV were about 1.2 eV off. The work and the dipole are unchecked. About a fifth of the library was added after this comparison: most of its magnets, ordered alloys and semimetals, every crystal of over 24 atoms, and those with Pr, Nd or a noble gas.", "properties": {"valence offset": {"bar": "missed, with a mean error in a change of 0.92 eV, against a bar of 0.35 and 1.76 for predicting no change", "least_change_taken_as_resolved": "0.95 eV"}, "conduction offset": {"bar": "missed, with a mean error in a change of 0.70 eV, against a bar of 0.35 and 1.42 for predicting no change", "least_change_taken_as_resolved": "0.95 eV"}}}, "known_limit": "Our DFT code often warns that a k-mesh, which is shifted off Γ, lacks the crystal's symmetry. For 107 bulk crystals with that warning, the HSE06 gaps were within 0.1 eV of VASP's. Its effect on the slabs is untested.", "warnings": ["Nothing tests how far the two crystals would react in time, or whether this interface could be grown. Other faces, endings or oxygen contents can give very different values."], "caution": "Some of these results are doubtful; see the notes after them.", "substrate": {"formula": "BN", "space_group": "F-43m", "lattice_lengths_A": [3.611, 3.611, 3.611], "face": "(110)", "cells_in_the_ending": 1, "outer_planes_before_relaxing": "BN, BN at 1.3 Å, BN at 2.6 Å", "on_the_relaxed_bare_face": "each element's outermost atom lies at a depth of 0.0 Å for N and 0.2 Å for B", "hse06_gap_eV": 5.79, "r2scan_rvv10_gap_without_spin_orbit_coupling_eV": 4.96, "spin_orbit_coupling_included": false, "bare_ionisation_energy_eV": 7.94, "bare_electron_affinity_eV": 2.15}, "film": {"formula": "K2PtCl4", "space_group": "P4/mmm", "lattice_lengths_A": [6.973, 6.973, 4.049], "face": "(201)", "cells_in_the_ending": 1, "outer_planes_before_relaxing": "KCl₂, Pt at 1.3 Å, K₂Cl₄ at 2.6 Å (the cut goes through a plane of K₂Cl₄, and leaves it partly filled, with KCl₂)", "on_the_relaxed_bare_face": "each element's outermost atom lies at a depth of 0.0 Å for Cl, 0.1 Å for K and 1.4 Å for Pt", "note": "The lattice lengths are the unstrained crystal's, and the bare levels the strained film's.", "hse06_gap_eV": 3.07, "r2scan_rvv10_gap_without_spin_orbit_coupling_eV": 2.06, "spin_orbit_coupling_included": true, "bare_ionisation_energy_eV": 6.07, "bare_electron_affinity_eV": 3.0}, "fit": "1 cell of K₂PtCl₄(201) on 8 of BN(110), with [010] along [001], in 73.7 Å² and 225 atoms; the film is strained by +3.6% and −4.4% in the plane and +0.9% along its normal", "values": {"valence_offset_eV": 0.73, "conduction_offset_eV": -2.0, "work_of_separation_J_per_m2": 0.26, "shortest_distance_across_A": 2.4, "interface_dipole_eV": -1.14, "alignment": "straddling (type I), with the lower conduction edge in K₂PtCl₄ and the higher valence edge in K₂PtCl₄"}, "standard_errors": {}, "definitions": {"valence_offset_eV": "The film's valence edge less the substrate's.", "conduction_offset_eV": "The film's conduction edge less the substrate's.", "work_of_separation_J_per_m2": "The energy to part the interface into two relaxed slabs, with the film still strained.", "shortest_distance_across_A": "The shortest distance between an atom of the substrate and one of the film.", "interface_dipole_eV": "How far joining raises the film's levels against the substrate's, from where a common vacuum level puts them."}, "search": ["the learned potential PET-MAD, with D3's dispersion, relaxed 32 placings, and has a work of separation of 0.32 J/m² for this one", "BN ends, before relaxing and in one cell of its face, in BN, BN at 1.3 Å, BN at 2.6 Å", "K₂PtCl₄ ends, before relaxing and in one cell of its face, in KCl₂, Pt at 1.3 Å, K₂Cl₄ at 2.6 Å (the cut goes through a plane of K₂Cl₄, and leaves it partly filled, with KCl₂)"], "other_endings": [], "bonding": "shortest distance across 2.40 Å (Cl–B, the film's atom first); contacts within 1.17 times their covalent radii and 0.7 Å of both atoms' shortest: K–N 2.7 per nm² at 2.85–2.86 Å, K–B 1.4 per nm² at 2.96 Å", "structure": {"cell_A": [[0.0, 7.221, 0.0], [-10.212, 0.0, 0.0], [0.0, 0.0, 48.0]], "symbols": "B N B N B N B N B N B N B N B N B N B N B N B N B N B N B N B N B N B N B N B N B N B N B N B N B N B N B N B N B N B N B N B N B N B N B N B N B N B N B N B N B N B N B N B N B N B N B N B N B N B N B N B N B N B N B N B N B N B N B N B N B N B N B N B N B N B N B N B N B N B N B N B N B N B N B N B N B N B N B N B N B N B N B N B N B N B N B N B N K Cl Cl Pt Cl Cl K K Cl Cl Pt Cl Cl K K Cl Cl Pt Cl Cl K K Cl Cl Pt Cl Cl K K Cl Cl Pt Cl Cl K K Cl Cl Pt Cl Cl K K Cl Cl Pt Cl Cl K", "substrate_atoms": 176, "positions_from_the_learned_potential_A": [[-7.66, 3.42, 7.4], [-6.38, 2.76, 7.18], [-6.38, 1.8, 8.4], [-7.66, 0.92, 8.42], [-7.66, 7.22, 9.74], [-6.38, 2.71, 9.73], [-6.38, 1.81, 11.0], [-7.66, 0.9, 11.0], [-7.66, 3.61, 12.27], [-6.38, 2.71, 12.27], [-6.38, 1.81, 13.55], [-7.66, 0.9, 13.55], [-7.66, 0.0, 14.83], [-6.38, 2.71, 14.83], [-6.38, 1.81, 16.1], [-7.66, 0.9, 16.1], [-7.66, 7.22, 17.36], [-6.39, 2.7, 17.37], [-6.38, 1.79, 18.69], [-7.66, 0.92, 18.68], [-7.66, 7.02, 19.7], [-6.39, 2.77, 19.91], [-7.66, 7.03, 7.4], [-6.38, 6.38, 7.18], [-6.38, 5.41, 8.4], [-7.66, 4.53, 8.42], [-7.66, 3.61, 9.74], [-6.38, 6.32, 9.73], [-6.38, 5.42, 11.0], [-7.66, 4.51, 11.0], [-7.66, 7.22, 12.27], [-6.38, 6.32, 12.27], [-6.38, 5.42, 13.55], [-7.66, 4.51, 13.55], [-7.66, 3.61, 14.83], [-6.38, 6.32, 14.83], [-6.38, 5.42, 16.1], [-7.66, 4.51, 16.1], [-7.66, 3.61, 17.35], [-6.39, 6.31, 17.37], [-6.38, 5.4, 18.69], [-7.66, 4.53, 18.68], [-7.65, 3.42, 19.69], [-6.39, 6.37, 19.92], [-5.11, 3.42, 7.4], [-3.83, 2.76, 7.18], [-3.83, 1.8, 8.4], [-5.11, 0.92, 8.42], [-5.11, 7.22, 9.74], [-3.83, 2.71, 9.73], [-3.83, 1.81, 11.0], [-5.11, 0.9, 11.0], [-5.11, 3.61, 12.27], [-3.83, 2.71, 12.27], [-3.83, 1.81, 13.55], [-5.11, 0.9, 13.55], [-5.11, 0.0, 14.83], [-3.83, 2.71, 14.83], [-3.83, 1.81, 16.1], [-5.11, 0.9, 16.1], [-5.1, 7.21, 17.36], [-3.83, 2.71, 17.37], [-3.83, 1.81, 18.69], [-5.11, 0.92, 18.67], [-5.1, 7.03, 19.7], [-3.84, 2.74, 19.89], [-5.11, 7.03, 7.4], [-3.83, 6.38, 7.18], [-3.83, 5.41, 8.4], [-5.11, 4.53, 8.42], [-5.11, 3.61, 9.74], [-3.83, 6.32, 9.73], [-3.83, 5.42, 11.0], [-5.11, 4.51, 11.0], [-5.11, 7.22, 12.27], [-3.83, 6.32, 12.27], [-3.83, 5.42, 13.55], [-5.11, 4.51, 13.55], [-5.11, 3.61, 14.83], [-3.83, 6.32, 14.83], [-3.83, 5.42, 16.1], [-5.11, 4.51, 16.1], [-5.11, 3.61, 17.36], [-3.83, 6.32, 17.37], [-3.82, 5.41, 18.7], [-5.1, 4.53, 18.68], [-5.09, 3.41, 19.7], [-3.83, 6.38, 19.9], [-2.55, 3.42, 7.4], [-1.28, 2.76, 7.18], [-1.28, 1.8, 8.4], [-2.55, 0.92, 8.42], [-2.55, 7.22, 9.74], [-1.28, 2.71, 9.73], [-1.28, 1.81, 11.0], [-2.55, 0.9, 11.0], [-2.55, 3.61, 12.27], [-1.28, 2.71, 12.27], [-1.28, 1.81, 13.55], [-2.55, 0.9, 13.55], [-2.55, 0.0, 14.83], [-1.28, 2.71, 14.83], [-1.28, 1.81, 16.1], [-2.55, 0.9, 16.1], [-2.56, 7.22, 17.36], [-1.28, 2.71, 17.37], [-1.28, 1.8, 18.68], [-2.55, 0.92, 18.67], [-2.56, 7.07, 19.76], [-1.25, 2.75, 19.89], [-2.55, 7.03, 7.4], [-1.28, 6.38, 7.18], [-1.28, 5.41, 8.4], [-2.55, 4.53, 8.42], [-2.55, 3.61, 9.74], [-1.28, 6.32, 9.73], [-1.28, 5.42, 11.0], [-2.55, 4.51, 11.0], [-2.55, 7.22, 12.27], [-1.28, 6.32, 12.27], [-1.28, 5.42, 13.55], [-2.55, 4.51, 13.55], [-2.55, 3.61, 14.83], [-1.28, 6.32, 14.83], [-1.28, 5.42, 16.1], [-2.55, 4.51, 16.1], [-2.56, 3.61, 17.38], [-1.28, 6.32, 17.37], [-1.29, 5.41, 18.69], [-2.55, 4.52, 18.7], [-2.55, 3.48, 19.88], [-1.27, 6.38, 19.9], [-0.0, 3.42, 7.4], [-8.94, 2.76, 7.18], [-8.94, 1.8, 8.4], [-0.0, 0.92, 8.42], [-10.21, 7.22, 9.74], [-8.94, 2.71, 9.73], [-8.94, 1.81, 11.0], [-10.21, 0.9, 11.0], [0.0, 3.61, 12.27], [-8.94, 2.71, 12.27], [-8.94, 1.81, 13.55], [-10.21, 0.9, 13.55], [-10.21, 0.0, 14.83], [-8.94, 2.71, 14.83], [-8.94, 1.81, 16.1], [0.0, 0.9, 16.1], [-0.0, 7.21, 17.35], [-8.94, 2.7, 17.37], [-8.94, 1.79, 18.68], [-10.21, 0.92, 18.67], [-0.0, 7.02, 19.68], [-8.94, 2.77, 19.93], [-0.0, 7.03, 7.4], [-8.94, 6.38, 7.18], [-8.94, 5.41, 8.4], [-0.0, 4.53, 8.42], [-10.21, 3.61, 9.74], [-8.94, 6.32, 9.73], [-8.94, 5.42, 11.0], [-10.21, 4.51, 11.0], [0.0, 7.22, 12.27], [-8.94, 6.32, 12.27], [-8.94, 5.42, 13.55], [-10.21, 4.51, 13.55], [-10.21, 3.61, 14.83], [-8.94, 6.32, 14.83], [-8.94, 5.42, 16.1], [0.0, 4.51, 16.1], [-0.01, 3.6, 17.35], [-8.94, 6.31, 17.37], [-8.94, 5.41, 18.68], [-10.21, 4.54, 18.66], [-0.0, 3.42, 19.66], [-8.94, 6.37, 19.92], [-4.5, 6.25, 40.58], [-6.78, 4.27, 40.82], [-6.79, 0.99, 40.81], [-5.84, 2.64, 39.5], [-4.88, 0.96, 38.19], [-4.88, 4.31, 38.19], [-7.53, 6.25, 38.24], [-2.27, 2.64, 37.89], [-9.99, 4.32, 38.12], [-10.0, 0.96, 38.12], [-8.99, 2.63, 36.86], [-7.95, 0.98, 35.6], [-7.96, 4.28, 35.59], [-0.19, 6.24, 35.47], [-5.34, 2.64, 35.43], [-2.71, 4.31, 35.31], [-2.7, 0.97, 35.33], [-1.66, 2.64, 34.1], [-0.61, 0.96, 32.88], [-0.66, 4.29, 32.83], [-3.12, 6.25, 32.77], [-8.24, 2.63, 32.77], [-5.64, 4.31, 32.66], [-5.6, 0.97, 32.69], [-4.59, 2.64, 31.43], [-3.54, 0.96, 30.21], [-3.59, 4.29, 30.17], [-6.06, 6.25, 30.1], [-0.96, 2.63, 30.1], [-8.57, 4.31, 29.99], [-8.53, 0.97, 30.03], [-7.53, 2.64, 28.77], [-6.5, 0.96, 27.54], [-6.51, 4.31, 27.51], [-9.0, 6.22, 27.46], [-3.88, 2.64, 27.42], [-1.24, 4.25, 27.26], [-1.25, 0.95, 27.32], [-0.2, 2.57, 26.05], [-9.39, 0.85, 24.85], [-9.44, 4.25, 24.74], [-1.91, 6.2, 24.64], [-6.83, 2.62, 24.92], [-4.32, 4.3, 24.54], [-4.26, 1.03, 24.71], [-3.4, 2.61, 23.24], [-2.5, 0.8, 22.1], [-2.55, 4.3, 21.86], [-0.03, 2.4, 22.43]], "relaxed_positions_A": [[-7.66, 3.42, 7.4], [-6.38, 2.76, 7.18], [-6.38, 1.8, 8.4], [-7.66, 0.92, 8.42], [-7.66, 7.22, 9.74], [-6.38, 2.71, 9.73], [-6.38, 1.81, 11.0], [-7.66, 0.9, 11.0], [-7.66, 3.61, 12.27], [-6.38, 2.71, 12.27], [-6.38, 1.81, 13.55], [-7.66, 0.9, 13.55], [-7.66, 0.0, 14.83], [-6.38, 2.71, 14.83], [-6.38, 1.81, 16.1], [-7.66, 0.9, 16.1], [-7.66, 7.21, 17.36], [-6.39, 2.7, 17.37], [-6.38, 1.8, 18.71], [-7.66, 0.92, 18.68], [-7.66, 7.03, 19.71], [-6.39, 2.76, 19.93], [-7.66, 7.03, 7.4], [-6.38, 6.38, 7.18], [-6.38, 5.41, 8.4], [-7.66, 4.53, 8.42], [-7.66, 3.61, 9.74], [-6.38, 6.32, 9.73], [-6.38, 5.42, 11.0], [-7.66, 4.51, 11.0], [-7.66, 7.22, 12.27], [-6.38, 6.32, 12.27], [-6.38, 5.42, 13.55], [-7.66, 4.51, 13.55], [-7.66, 3.61, 14.83], [-6.38, 6.32, 14.83], [-6.38, 5.42, 16.1], [-7.66, 4.51, 16.1], [-7.66, 3.6, 17.36], [-6.38, 6.32, 17.37], [-6.38, 5.41, 18.7], [-7.66, 4.53, 18.68], [-7.65, 3.43, 19.71], [-6.38, 6.38, 19.92], [-5.11, 3.42, 7.4], [-3.83, 2.76, 7.18], [-3.83, 1.8, 8.4], [-5.11, 0.92, 8.42], [-5.11, 7.22, 9.74], [-3.83, 2.71, 9.73], [-3.83, 1.81, 11.0], [-5.11, 0.9, 11.0], [-5.11, 3.61, 12.27], [-3.83, 2.71, 12.27], [-3.83, 1.81, 13.55], [-5.11, 0.9, 13.55], [-5.11, 0.0, 14.83], [-3.83, 2.71, 14.83], [-3.83, 1.81, 16.1], [-5.11, 0.9, 16.1], [-5.1, 7.21, 17.36], [-3.83, 2.7, 17.37], [-3.83, 1.8, 18.71], [-5.11, 0.92, 18.68], [-5.1, 7.04, 19.71], [-3.84, 2.75, 19.91], [-5.11, 7.03, 7.4], [-3.83, 6.38, 7.18], [-3.83, 5.41, 8.4], [-5.11, 4.53, 8.42], [-5.11, 3.61, 9.74], [-3.83, 6.32, 9.73], [-3.83, 5.42, 11.0], [-5.11, 4.51, 11.0], [-5.11, 7.22, 12.27], [-3.83, 6.32, 12.27], [-3.83, 5.42, 13.55], [-5.11, 4.51, 13.55], [-5.11, 3.61, 14.83], [-3.83, 6.32, 14.83], [-3.83, 5.42, 16.1], [-5.11, 4.51, 16.1], [-5.11, 3.6, 17.37], [-3.83, 6.31, 17.37], [-3.82, 5.41, 18.72], [-5.11, 4.53, 18.69], [-5.1, 3.42, 19.72], [-3.83, 6.38, 19.91], [-2.55, 3.42, 7.4], [-1.28, 2.76, 7.18], [-1.28, 1.8, 8.4], [-2.55, 0.92, 8.42], [-2.55, 7.22, 9.74], [-1.28, 2.71, 9.73], [-1.28, 1.81, 11.0], [-2.55, 0.9, 11.0], [-2.55, 3.61, 12.27], [-1.28, 2.71, 12.27], [-1.28, 1.81, 13.55], [-2.55, 0.9, 13.55], [-2.55, 0.0, 14.83], [-1.28, 2.71, 14.83], [-1.28, 1.81, 16.1], [-2.55, 0.9, 16.1], [-2.55, 7.22, 17.37], [-1.28, 2.7, 17.37], [-1.27, 1.8, 18.7], [-2.55, 0.93, 18.69], [-2.56, 7.06, 19.76], [-1.25, 2.76, 19.91], [-2.55, 7.03, 7.4], [-1.28, 6.38, 7.18], [-1.28, 5.41, 8.4], [-2.55, 4.53, 8.42], [-2.55, 3.61, 9.74], [-1.28, 6.32, 9.73], [-1.28, 5.42, 11.0], [-2.55, 4.51, 11.0], [-2.55, 7.22, 12.27], [-1.28, 6.32, 12.27], [-1.28, 5.42, 13.55], [-2.55, 4.51, 13.55], [-2.55, 3.61, 14.83], [-1.28, 6.32, 14.83], [-1.28, 5.42, 16.1], [-2.55, 4.51, 16.1], [-2.56, 3.61, 17.38], [-1.28, 6.31, 17.37], [-1.28, 5.41, 18.71], [-2.55, 4.53, 18.7], [-2.56, 3.46, 19.83], [-1.27, 6.37, 19.92], [-0.0, 3.42, 7.4], [-8.94, 2.76, 7.18], [-8.94, 1.8, 8.4], [-0.0, 0.92, 8.42], [-10.21, 7.22, 9.74], [-8.94, 2.71, 9.73], [-8.94, 1.81, 11.0], [-10.21, 0.9, 11.0], [0.0, 3.61, 12.27], [-8.94, 2.71, 12.27], [-8.94, 1.81, 13.55], [-10.21, 0.9, 13.55], [-10.21, 0.0, 14.83], [-8.94, 2.71, 14.83], [-8.94, 1.81, 16.1], [0.0, 0.9, 16.1], [-0.01, 7.21, 17.36], [-8.94, 2.71, 17.37], [-8.93, 1.79, 18.69], [-10.2, 0.92, 18.68], [-0.0, 7.03, 19.7], [-8.93, 2.77, 19.93], [-0.0, 7.03, 7.4], [-8.94, 6.38, 7.18], [-8.94, 5.41, 8.4], [-0.0, 4.53, 8.42], [-10.21, 3.61, 9.74], [-8.94, 6.32, 9.73], [-8.94, 5.42, 11.0], [-10.21, 4.51, 11.0], [0.0, 7.22, 12.27], [-8.94, 6.32, 12.27], [-8.94, 5.42, 13.55], [-10.21, 4.51, 13.55], [-10.21, 3.61, 14.83], [-8.94, 6.32, 14.83], [-8.94, 5.42, 16.1], [0.0, 4.51, 16.1], [-0.01, 3.6, 17.35], [-8.94, 6.32, 17.37], [-8.93, 5.41, 18.7], [-10.21, 4.54, 18.67], [-0.0, 3.43, 19.67], [-8.93, 6.37, 19.93], [-4.58, 6.23, 40.62], [-6.86, 4.25, 40.87], [-6.87, 0.97, 40.86], [-5.93, 2.61, 39.55], [-4.96, 0.94, 38.24], [-4.96, 4.28, 38.24], [-7.61, 6.22, 38.28], [-2.35, 2.62, 37.94], [-10.08, 4.29, 38.16], [-10.08, 0.93, 38.17], [-9.07, 2.61, 36.91], [-8.03, 0.96, 35.65], [-8.04, 4.26, 35.64], [-0.27, 6.22, 35.52], [-5.42, 2.61, 35.48], [-2.79, 4.29, 35.36], [-2.78, 0.94, 35.38], [-1.74, 2.61, 34.15], [-0.69, 0.93, 32.92], [-0.74, 4.27, 32.88], [-3.21, 6.22, 32.81], [-8.32, 2.61, 32.82], [-5.72, 4.28, 32.71], [-5.68, 0.95, 32.74], [-4.68, 2.61, 31.48], [-3.62, 0.93, 30.26], [-3.67, 4.27, 30.22], [-6.14, 6.22, 30.15], [-1.04, 2.61, 30.15], [-8.65, 4.28, 30.04], [-8.61, 0.95, 30.07], [-7.61, 2.61, 28.81], [-6.57, 0.95, 27.59], [-6.58, 4.27, 27.57], [-9.05, 6.2, 27.47], [-3.93, 2.62, 27.47], [-1.28, 4.24, 27.33], [-1.28, 0.94, 27.38], [-0.25, 2.57, 26.11], [-9.43, 0.86, 24.9], [-9.46, 4.24, 24.83], [-1.92, 6.17, 24.67], [-6.85, 2.59, 24.91], [-4.32, 4.26, 24.73], [-4.29, 0.99, 24.84], [-3.38, 2.59, 23.44], [-2.47, 0.82, 22.26], [-2.52, 4.28, 22.09], [-0.03, 2.44, 22.46]], "largest_force_eV_per_A": 0.187}, "notes_on_the_results": {"warnings": ["K₂PtCl₄'s bare levels, and so the dipole, are those of its partly filled plane, and may be far from a real surface's. So may the line-up, where the crystals hardly bond."]}, "run_times": ["structure search with the learned potential PET-MAD and D3 (225 atoms): 739 s on 16 vCPUs (AMD EPYC).", "r²SCAN+rVV10 potentials and edges of a bulk crystal in our DFT code, 2 runs (2 to 7 atoms): 5 s each on 16 vCPUs (AMD EPYC).", "HSE06 band edges of a bulk crystal in our DFT code, 2 runs (2 to 7 atoms): 6 to 10 s each on 16 vCPUs (AMD EPYC, Intel Xeon).", "r²SCAN+rVV10 relaxation of a slab in our DFT code, 3 runs (49 to 225 atoms): 94 to 1,279 s each on 16 vCPUs (AMD EPYC, Intel Xeon).", "r²SCAN+rVV10 single point of a slab in our DFT code, 3 runs (49 to 225 atoms): 28 to 306 s each on 16 vCPUs (AMD EPYC, Intel Xeon)."]}